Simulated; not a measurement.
{"series": "Adsorption of compounds of Mn on hydroxylated α-Al₂O₃(0001), with 15.3 bridging OH per nm²", "what_changes": "the ligands", "about": "These values are gathered from the members' own records, and the series may have further members that aren't given here. A pair of members is compared in the methods that have both. The methods disagree on it if two put it in opposite orders, each by more than any stated margin, and it's otherwise too close to tell if one is within that margin. Signs are counted likewise. A percentage is null where the mean size is within the margin. Agreement between methods doesn't show that they're right.", "quantities": [{"quantity": "adsorption energy, in eV", "methods_and_checks": ["Plane-wave PAW DFT, with one adsorbate in a periodic slab's cell. A learned potential proposed the poses, r²SCAN+rVV10 relaxed the best, and the other functionals took its lowest structure, which they relaxed again on metals and left as it was elsewhere, so another form may be lower in them. Each value is for the lowest structure found in which the adsorbate stays whole, counted from the clean slab and the free adsorbate, and is negative for binding. A member that reacted in every start, or in effect in its lowest structure, is missing. Reactions weren't searched for and no barrier was calculated, so a member with no remark on a lower product may be only metastable too. Members can also differ in their cell, as each one's coverage shows, and unlike surfaces in their slab's thickness and in how fully they're ended."], "members": [{"member": "Mn(MeCp)(CO)3", "note": "0.7 per nm²; hydrogen-bonded; its class is unchecked against measurements", "r²SCAN+rVV10": -0.85, "rev-vdW-DF2": -0.75, "RPBE-D3": -0.86, "HSE06-D3": -0.92, "ωB97M-V": -0.83}, {"member": "MnCp2", "note": "0.7 per nm²; no bond to the surface; its class is unchecked against measurements. ", "r²SCAN+rVV10": -0.74, "rev-vdW-DF2": -0.63, "RPBE-D3": -0.75, "HSE06-D3": -0.8, "ωB97M-V": -0.81}, {"member": "Mn(EtCp)2", "note": "0.7 per nm²; Mn bonded to the surface's O at 2.16 Å, with 7 Mn–C bonds much stretched; its class is unchecked against measurements; its own record has a doubt. ", "r²SCAN+rVV10": -1.5, "rev-vdW-DF2": -1.23, "RPBE-D3": -1.83, "HSE06-D3": -1.89, "ωB97M-V": -1.49}, {"member": "Mn(iPr-amd)2", "note": "0.7 per nm²; no bond to the surface; its class is unchecked against measurements", "r²SCAN+rVV10": -1.27, "rev-vdW-DF2": -1.08, "RPBE-D3": -1.32, "HSE06-D3": -1.41, "ωB97M-V": -1.39}], "agreement": {"margin": 0.05, "all methods": {"on_each_member's_sign": {"agree": 4, "disagree": 0}, "on_each_pair's_order": {"agree": 5, "disagree": 0, "too_close_to_tell": 1}}, "rev-vdW-DF2 against r²SCAN+rVV10": {"on_each_member's_sign": {"agree": 4, "disagree": 0}, "on_each_pair's_order": {"agree": 6, "disagree": 0}, "mean_difference": 0.167, "mean_absolute_difference_as_percent_of_the_mean_size": 15.4, "mean_absolute_difference_in_changes_between_members_as_percent_of_their_mean_size": 21.9}, "RPBE-D3 against r²SCAN+rVV10": {"on_each_member's_sign": {"agree": 4, "disagree": 0}, "on_each_pair's_order": {"agree": 6, "disagree": 0}, "mean_difference": -0.1, "mean_absolute_difference_as_percent_of_the_mean_size": 9.2, "mean_absolute_difference_in_changes_between_members_as_percent_of_their_mean_size": 37.0}, "HSE06-D3 against r²SCAN+rVV10": {"on_each_member's_sign": {"agree": 4, "disagree": 0}, "on_each_pair's_order": {"agree": 6, "disagree": 0}, "mean_difference": -0.165, "mean_absolute_difference_as_percent_of_the_mean_size": 15.1, "mean_absolute_difference_in_changes_between_members_as_percent_of_their_mean_size": 39.3}, "ωB97M-V against r²SCAN+rVV10": {"on_each_member's_sign": {"agree": 4, "disagree": 0}, "on_each_pair's_order": {"agree": 5, "disagree": 0, "too_close_to_tell": 1}, "mean_difference": -0.04, "mean_absolute_difference_as_percent_of_the_mean_size": 5.0, "mean_absolute_difference_in_changes_between_members_as_percent_of_their_mean_size": 18.5}}}]}